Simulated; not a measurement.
{"series": "Wet etching by HO₂⁻, as an oxidant, with 3 further water molecules: Si(OH)₃ bound to a substituted Si", "what_changes": "the group that leaves", "about": "These values are gathered from the members' own records, and the series may have further members that aren't given here. A pair of members is compared in the methods that have both. The methods disagree on it if two put it in opposite orders, each by more than any stated margin, and it's otherwise too close to tell if one is within that margin. Signs are counted likewise. A percentage is null where the mean size is within the margin. Agreement between methods doesn't show that they're right.", "quantities": [{"quantity": "the free-energy barrier at 25 °C, in kJ/mol, as the largest rise from the separate reactants, their complex or an intermediate", "methods_and_checks": ["Each cluster is a free molecule, whose name gives the bond that breaks after a dash, or as atoms 1 and 2 of its SMILES, and one step's rate isn't a film's etch rate. The functionals' values are def2-TZVPD single points by PySCF 2.15.1, in SMD water unless another continuum is named, on B3LYP-D4's structures, which a learned potential proposed, and with B3LYP-D4's vibrations. Any CCSD(T) is Psi4 1.11's DLPNO, with MP2's correction to the basis limit and ωB97M-V's solvation. The separate reactants are the cluster alone, and the etchant with its waters, each at 1 mol/L but for water, which is pure. Every method's barrier is along the path whose top is the lowest found by ωB97M-V, though it may start from a minimum beside that path, and every method's highest free energy is on that same path, which needn't be the lowest by the other methods. These calculations missed their check against measurements. ωB97M-V's barriers are 13 kJ/mol (17%) off on average for molecules in water, and order 49 of 53 clearly different pairs rightly, but its differences are about as far off as the measured ones are large. Against films' etch rates it's 27 kJ/mol (30%) off for Si, Ge and their compounds, and 44 (54%) too low for metals' oxides. It orders only 24 of 35 clear pairs of films rightly, and wrongly makes nitride faster than silica in dilute HF, and Ge slower than Si in H₂O₂.", "In our oxidations by peroxides, ωB97M-V is on average 14 kJ/mol (about 12% of the barrier) above CCSD(T) at 100 highest saddles whose O–O is over 1.7 Å, by up to 49, but on average level with it at 292 shorter ones. So a barrier with a long O–O is probably too high, and its choice between two mechanisms with unlike O–O lengths is unreliable.", "The products' complex is the lowest oxidised form that was found, which may lie further steps beyond the last saddle."], "members": [{"member": "Si(OH)₃–Si(OH)₃", "note": "Oxidation in several steps.", "ωB97M-V": 25.2, "PBE0-D3(BJ)": 28.8, "r²SCAN-D4": 23.3, "LC-ωPBE-D3(BJ)": 49.8, "ωB97M-V in C-PCM": 22.9}, {"member": "Si(OH)₃–SiH₂F", "note": "Oxidation in several steps.", "ωB97M-V": 33.5, "PBE0-D3(BJ)": 27.1, "r²SCAN-D4": 6.2, "LC-ωPBE-D3(BJ)": 49.5, "CCSD(T)": 22.7, "ωB97M-V in C-PCM": 34.2}, {"member": "Si(OH)₃–SiH₂CH₃", "note": "Oxidation in several steps.", "ωB97M-V": 42.3, "PBE0-D3(BJ)": 47.3, "r²SCAN-D4": 40.6, "LC-ωPBE-D3(BJ)": 68.8, "ωB97M-V in C-PCM": 37.4}, {"member": "Si(OH)₃–SiH₂BH₃⁻", "note": "Oxidation in several steps. Its record lists a doubt.", "ωB97M-V": 65.8, "PBE0-D3(BJ)": 73.4, "r²SCAN-D4": 62.2, "LC-ωPBE-D3(BJ)": 92.3, "ωB97M-V in C-PCM": 65.1}, {"member": "Si(OH)₃–SiH₂PH₂", "note": "Oxidation in several steps.", "ωB97M-V": 43.6, "PBE0-D3(BJ)": 42.0, "r²SCAN-D4": 40.6, "LC-ωPBE-D3(BJ)": 69.4, "CCSD(T)": 41.0, "ωB97M-V in C-PCM": 35.3}], "agreement": {"margin": 4.0, "all methods": {"on_each_member's_sign": {"agree": 5, "disagree": 0}, "on_each_pair's_order": {"agree": 6, "disagree": 1, "too_close_to_tell": 3}}, "PBE0-D3(BJ) against ωB97M-V": {"on_each_member's_sign": {"agree": 5, "disagree": 0}, "on_each_pair's_order": {"agree": 8, "disagree": 0, "too_close_to_tell": 2}, "mean_difference": 1.64, "mean_absolute_difference_as_percent_of_the_mean_size": 11.5, "mean_absolute_difference_in_changes_between_members_as_percent_of_their_mean_size": 37.9}, "r²SCAN-D4 against ωB97M-V": {"on_each_member's_sign": {"agree": 5, "disagree": 0}, "on_each_pair's_order": {"agree": 8, "disagree": 1, "too_close_to_tell": 1}, "mean_difference": -7.5, "mean_absolute_difference_as_percent_of_the_mean_size": 17.8, "mean_absolute_difference_in_changes_between_members_as_percent_of_their_mean_size": 57.9}, "LC-ωPBE-D3(BJ) against ωB97M-V": {"on_each_member's_sign": {"agree": 5, "disagree": 0}, "on_each_pair's_order": {"agree": 8, "disagree": 0, "too_close_to_tell": 2}, "mean_difference": 23.9, "mean_absolute_difference_as_percent_of_the_mean_size": 56.7, "mean_absolute_difference_in_changes_between_members_as_percent_of_their_mean_size": 25.1}, "ωB97M-V in C-PCM against ωB97M-V": {"on_each_member's_sign": {"agree": 5, "disagree": 0}, "on_each_pair's_order": {"agree": 7, "disagree": 0, "too_close_to_tell": 3}, "mean_difference": -3.1, "mean_absolute_difference_as_percent_of_the_mean_size": 8.0, "mean_absolute_difference_in_changes_between_members_as_percent_of_their_mean_size": 24.3}, "CCSD(T) against ωB97M-V": {"on_each_member's_sign": {"agree": 2, "disagree": 0}, "on_each_pair's_order": {"agree": 1, "disagree": 0}, "mean_difference": -6.7, "mean_absolute_difference_as_percent_of_the_mean_size": 17.4, "mean_absolute_difference_in_changes_between_members_as_percent_of_their_mean_size": 81.2}}}, {"quantity": "the path's highest free energy above the separate reactants at 25 °C, in kJ/mol", "methods_and_checks": ["Each cluster is a free molecule, whose name gives the bond that breaks after a dash, or as atoms 1 and 2 of its SMILES, and one step's rate isn't a film's etch rate. The functionals' values are def2-TZVPD single points by PySCF 2.15.1, in SMD water unless another continuum is named, on B3LYP-D4's structures, which a learned potential proposed, and with B3LYP-D4's vibrations. Any CCSD(T) is Psi4 1.11's DLPNO, with MP2's correction to the basis limit and ωB97M-V's solvation. The separate reactants are the cluster alone, and the etchant with its waters, each at 1 mol/L but for water, which is pure. Every method's barrier is along the path whose top is the lowest found by ωB97M-V, though it may start from a minimum beside that path, and every method's highest free energy is on that same path, which needn't be the lowest by the other methods. These calculations missed their check against measurements. ωB97M-V's barriers are 13 kJ/mol (17%) off on average for molecules in water, and order 49 of 53 clearly different pairs rightly, but its differences are about as far off as the measured ones are large. Against films' etch rates it's 27 kJ/mol (30%) off for Si, Ge and their compounds, and 44 (54%) too low for metals' oxides. It orders only 24 of 35 clear pairs of films rightly, and wrongly makes nitride faster than silica in dilute HF, and Ge slower than Si in H₂O₂.", "In our oxidations by peroxides, ωB97M-V is on average 14 kJ/mol (about 12% of the barrier) above CCSD(T) at 100 highest saddles whose O–O is over 1.7 Å, by up to 49, but on average level with it at 292 shorter ones. So a barrier with a long O–O is probably too high, and its choice between two mechanisms with unlike O–O lengths is unreliable.", "The products' complex is the lowest oxidised form that was found, which may lie further steps beyond the last saddle."], "members": [{"member": "Si(OH)₃–Si(OH)₃", "ωB97M-V": 23.8, "PBE0-D3(BJ)": 20.9, "r²SCAN-D4": 10.7, "LC-ωPBE-D3(BJ)": 49.8, "ωB97M-V in C-PCM": 14.2}, {"member": "Si(OH)₃–SiH₂F", "ωB97M-V": 5.6, "PBE0-D3(BJ)": 1.5, "r²SCAN-D4": -6.2, "LC-ωPBE-D3(BJ)": 25.9, "CCSD(T)": 14.0, "ωB97M-V in C-PCM": -2.3}, {"member": "Si(OH)₃–SiH₂CH₃", "ωB97M-V": 42.3, "PBE0-D3(BJ)": 44.2, "r²SCAN-D4": 34.0, "LC-ωPBE-D3(BJ)": 68.8, "ωB97M-V in C-PCM": 33.9}, {"member": "Si(OH)₃–SiH₂BH₃⁻", "ωB97M-V": 65.8, "PBE0-D3(BJ)": 73.4, "r²SCAN-D4": 62.2, "LC-ωPBE-D3(BJ)": 92.3, "ωB97M-V in C-PCM": 65.1}, {"member": "Si(OH)₃–SiH₂PH₂", "ωB97M-V": 40.0, "PBE0-D3(BJ)": 34.4, "r²SCAN-D4": 30.1, "LC-ωPBE-D3(BJ)": 68.7, "CCSD(T)": 38.0, "ωB97M-V in C-PCM": 27.8}], "agreement": {"margin": 4.0, "all methods": {"on_each_member's_sign": {"agree": 4, "disagree": 1}, "on_each_pair's_order": {"agree": 9, "disagree": 0, "too_close_to_tell": 1}}, "PBE0-D3(BJ) against ωB97M-V": {"on_each_member's_sign": {"agree": 4, "disagree": 0, "too_close_to_tell": 1}, "on_each_pair's_order": {"agree": 9, "disagree": 0, "too_close_to_tell": 1}, "mean_difference": -0.62, "mean_absolute_difference_as_percent_of_the_mean_size": 12.5, "mean_absolute_difference_in_changes_between_members_as_percent_of_their_mean_size": 23.3}, "r²SCAN-D4 against ωB97M-V": {"on_each_member's_sign": {"agree": 4, "disagree": 1}, "on_each_pair's_order": {"agree": 9, "disagree": 0, "too_close_to_tell": 1}, "mean_difference": -9.34, "mean_absolute_difference_as_percent_of_the_mean_size": 26.3, "mean_absolute_difference_in_changes_between_members_as_percent_of_their_mean_size": 16.2}, "LC-ωPBE-D3(BJ) against ωB97M-V": {"on_each_member's_sign": {"agree": 5, "disagree": 0}, "on_each_pair's_order": {"agree": 9, "disagree": 0, "too_close_to_tell": 1}, "mean_difference": 25.6, "mean_absolute_difference_as_percent_of_the_mean_size": 72.1, "mean_absolute_difference_in_changes_between_members_as_percent_of_their_mean_size": 12.5}, "ωB97M-V in C-PCM against ωB97M-V": {"on_each_member's_sign": {"agree": 4, "disagree": 0, "too_close_to_tell": 1}, "on_each_pair's_order": {"agree": 9, "disagree": 0, "too_close_to_tell": 1}, "mean_difference": -7.76, "mean_absolute_difference_as_percent_of_the_mean_size": 21.9, "mean_absolute_difference_in_changes_between_members_as_percent_of_their_mean_size": 17.8}, "CCSD(T) against ωB97M-V": {"on_each_member's_sign": {"agree": 2, "disagree": 0}, "on_each_pair's_order": {"agree": 1, "disagree": 0}, "mean_difference": 3.2, "mean_absolute_difference_as_percent_of_the_mean_size": 22.8, "mean_absolute_difference_in_changes_between_members_as_percent_of_their_mean_size": 30.2}}}]}